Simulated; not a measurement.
{"material": "Pm-3m NiAl(110) on P4/nmm PrSF(001)", "family": "metals on semiconductors and insulators", "design": {"substrate": "PrSF", "film": "NiAl", "fit": 1}, "method": "One abrupt interface between two stoichiometric slabs in vacuum, at 0 K, with the film strained to the substrate. Indices are on the axes of each space group's standard setting. Each crystal was relaxed beforehand in r²SCAN+rVV10 in VASP. The learned potential PET-MAD ranked its faces and endings, and with D3 chose the arrangement, and but for magnetic metals and some other magnets set the film's thinning and inner displacements and each slab's far face, which DFT holds as they are. r²SCAN+rVV10 in our DFT code (PAW, 480 eV, dipole correction) relaxed up to 6 Å on each side of the interface, and the same atoms of each slab alone, for up to three pairs of endings. The values are those of the pair with the highest work of separation less the cost of its two cuts, which is the potential's less what the bare slabs gain in DFT. Band edges are those of the unstrained bulk crystals in HSE06, plus any spin–orbit shift from r²SCAN in VASP, lined up by the atoms' potentials in each slab's middle, and followed to the interface along any field there.", "check_against_measurements": {"summary": "The barriers were compared with published measurements on 249 pairs, whatever face was measured and with a pair's two barriers related by its measured gap, and were 0.45 eV off for electrons and 0.53 for holes (root mean square), with the largest misses on wide gaps. Their differences between two substrates under one metal beat predicting none, though for electrons only narrowly without the gaps of over 5 eV, but those between two metals on one substrate didn't: they were 0.44 eV off against 0.38, though 70% of those measured at 0.2 eV or more had the right sign. The works were compared with those of 62 pairs, mostly from liquid drops on ceramics or glass and then raised by 28% (the median by which the solid metals' calculated surface energies exceed their liquids' measured surface tensions), and were 0.76 J/m² too high on average, most of all on nitrides, SiC and diamond, and their differences were worse than predicting none (1.04 against 0.54 J/m²). The dipole is unchecked. Where two metals' barriers were calculated to differ by 0.65 eV or more, the measured difference was typically a third of that, so a ranking of metals is the calculation's, and may not hold in real contacts. The 25 electron barriers that were calculated at 0.6 eV or less, with 1.5 eV or more for holes, were 0.5 eV too low on average. About a fifth of the library was added after this comparison: most of its magnets, ordered alloys and semimetals, every crystal of over 24 atoms, and those with Pr, Nd or a noble gas. Eleven electron barriers with those metals, seven of them Cr's, were then 0.77 eV off, or 0.43 without Cr on BN, which was 2.2 eV too low. Three more were stopped unfinished.", "properties": {"electron barrier": {"bar": "missed, with an error in a change of substrate of 0.63 eV, against a bar of 0.40 and 1.31 for predicting no change", "least_change_taken_as_resolved": "0.65 eV"}, "hole barrier": {"bar": "missed, with an error in a change of substrate of 0.80 eV, against a bar of 0.40 and 1.71 for predicting no change", "least_change_taken_as_resolved": "0.8 eV"}}, "failed": {"a barrier's change between two metals on one substrate": "an error of 0.44 eV, against a bar of 0.40 and 0.38 for predicting no change", "work of separation": "an error in a change of 1.04 J/m², against a bar of 0.45 and 0.54 for predicting no change"}}, "known_limit": "Against measurements of liquid metals on crystals with a gap, this method's works of separation did worse than predicting no change. They are those of ideal, clean faces, and can be many times the measured ones, above all on diamond, SiC and nitrides.", "warnings": ["The 4f electrons of Pr are held in the core, as for a trivalent atom, by pslibrary's PAW files with an added f projector that was set by agreement with VASP.", "In real PrSF, 4f levels can lie inside this gap, which may then be narrower, and neither code has them.", "Nothing tests how far the two crystals would react in time, or whether this interface could be grown. Other faces, endings or oxygen contents can give very different values."], "caution": "Some of these results are doubtful; see the notes after them.", "substrate": {"formula": "PrSF", "space_group": "P4/nmm", "lattice_lengths_A": [3.972, 3.972, 6.928], "face": "(001)", "cells_in_the_ending": 1, "outer_planes_before_relaxing": "S, Pr at 0.8 Å, F₂ at 2.4 Å", "on_the_relaxed_bare_face": "each element's outermost atom lies at a depth of 0.0 Å for S, 0.9 Å for Pr and 2.5 Å for F", "hse06_gap_eV": 2.08, "r2scan_rvv10_gap_without_spin_orbit_coupling_eV": 1.63, "spin_orbit_coupling_included": true, "bare_ionisation_energy_eV": 6.92, "bare_electron_affinity_eV": 4.84}, "film": {"formula": "NiAl", "space_group": "Pm-3m", "lattice_lengths_A": [2.857, 2.857, 2.857], "face": "(110)", "cells_in_the_ending": 1, "outer_planes_before_relaxing": "NiAl, NiAl at 2.0 Å", "on_the_relaxed_bare_face": "each element's outermost atom lies at a depth of 0.0 Å for Al and 0.2 Å for Ni", "note": "The lattice lengths are the unstrained crystal's, and the bare levels the strained film's.", "bare_work_function_eV": 4.89}, "fit": "4 cells of NiAl(110) on 3 of PrSF(001), with [001] along [110], in 47.3 Å² and 102 atoms; the film is strained by +4.3% and −1.7% in the plane and +0.5% along its normal", "values": {"electron_barrier_eV": -0.16, "hole_barrier_eV": 2.24, "work_of_separation_J_per_m2": 0.98, "shortest_distance_across_A": 2.34, "interface_dipole_eV": 0.2}, "standard_errors": {"electron_barrier_eV": 0.2, "hole_barrier_eV": 0.2, "interface_dipole_eV": 0.2}, "definitions": {"electron_barrier_eV": "The substrate's conduction edge less the Fermi level.", "hole_barrier_eV": "The Fermi level less the substrate's valence edge.", "work_of_separation_J_per_m2": "The energy to part the interface into two relaxed slabs, with the film still strained.", "shortest_distance_across_A": "The shortest distance between an atom of the substrate and one of the film.", "interface_dipole_eV": "How far joining raises the film's levels against the substrate's, from where a common vacuum level puts them.", "standard_errors": "Rough allowances for tied endings, a field in a slab, charge in r²SCAN's bands or a semimetal's gap on the k-mesh. They aren't statistical, and leave out the method's own error."}, "search": ["the learned potential PET-MAD, with D3's dispersion, relaxed 32 placings, and has a work of separation of 0.97 J/m² for this one", "PrSF ends, before relaxing and in one cell of its face, in S, Pr at 0.8 Å, F₂ at 2.4 Å", "NiAl ends, before relaxing and in one cell of its face, in NiAl, NiAl at 2.0 Å", "the potential has no spin, and was given La in place of Pr"], "other_endings": [], "bonding": "shortest distance across 2.34 Å (Al–S, the film's atom first); contacts within 1.17 times their covalent radii and 0.7 Å of both atoms' shortest: Al–S 6.3 per nm² at 2.34–2.52 Å, Ni–S 8.5 per nm² at 2.44–2.45 Å, Al–Pr 2.1 per nm² at 3.21 Å", "structure": {"cell_A": [[3.972, 3.972, 0.0], [-7.944, 3.972, 0.0], [0.0, 0.0, 44.8]], "symbols": "S Pr F F Pr S S Pr F F Pr S S Pr F F Pr S S Pr F F Pr S S Pr F F Pr S S Pr F F Pr S S Pr F F Pr S S Pr F F Pr S S Pr F F Pr S Ni Al Ni Al Ni Al Ni Al Ni Al Ni Al Ni Al Ni Al Ni Al Ni Al Ni Al Ni Al Ni Al Ni Al Ni Al Ni Al Ni Al Ni Al Ni Al Ni Al Ni Al Ni Al Ni Al Ni Al", "substrate_atoms": 54, "positions_from_the_learned_potential_A": [[-1.98, 3.97, 6.72], [-3.97, 5.95, 7.65], [-3.97, 3.97, 9.3], [-1.98, 5.95, 9.3], [-1.99, 3.97, 10.92], [-3.97, 5.96, 11.79], [-1.99, 3.97, 13.87], [-3.97, 5.96, 14.71], [-3.97, 3.97, 16.29], [-1.99, 5.96, 16.29], [-1.99, 3.97, 17.87], [-3.97, 5.96, 18.72], [-1.99, 3.97, 20.79], [-3.98, 5.96, 21.61], [-3.98, 4.03, 23.29], [-2.05, 5.97, 23.29], [-1.99, 3.97, 24.81], [-3.96, 5.95, 26.0], [-5.95, 3.97, 6.72], [0.01, 1.98, 7.65], [-3.97, 7.94, 9.3], [-5.95, 5.95, 9.3], [-5.96, 3.97, 10.92], [0.0, 1.99, 11.79], [-5.96, 3.97, 13.87], [0.0, 1.99, 14.71], [0.0, 0.0, 16.29], [1.99, 1.99, 16.29], [-5.96, 3.97, 17.87], [0.0, 1.99, 18.72], [-5.96, 3.97, 20.79], [0.01, 1.98, 21.61], [-7.94, 3.97, 23.37], [-5.96, 5.95, 23.37], [-5.94, 3.96, 24.9], [-0.02, 2.01, 26.0], [1.99, 3.97, 6.72], [0.01, 5.95, 7.65], [0.01, 3.97, 9.3], [-1.98, 1.98, 9.3], [1.99, 3.97, 10.92], [-0.0, 5.96, 11.79], [1.99, 3.97, 13.87], [-0.0, 5.96, 14.71], [0.0, 3.97, 16.29], [-1.99, 1.99, 16.29], [1.99, 3.97, 17.87], [-0.0, 5.96, 18.72], [1.99, 3.97, 20.79], [-0.0, 5.96, 21.61], [0.02, 3.91, 23.29], [-1.92, 1.97, 23.29], [1.97, 3.98, 24.89], [-3.97, 1.99, 25.5], [-0.01, 0.01, 37.97], [1.48, 4.48, 38.08], [-1.5, 1.5, 35.98], [2.96, 2.99, 36.03], [-0.02, 0.01, 34.0], [1.47, 4.48, 33.99], [-1.51, 1.5, 31.96], [2.96, 2.99, 31.99], [-0.02, 0.02, 30.0], [1.46, 4.49, 29.91], [-1.48, 1.48, 27.9], [2.93, 3.03, 28.04], [-1.01, 4.98, 37.97], [-3.49, 5.47, 38.08], [-2.5, 6.47, 35.98], [-2.0, 3.98, 36.03], [-1.01, 4.98, 34.0], [-3.49, 5.47, 33.99], [-2.5, 6.47, 31.97], [-2.0, 3.99, 31.97], [-0.99, 5.0, 29.96], [-3.49, 5.48, 29.95], [-2.52, 6.5, 27.91], [-2.0, 3.99, 28.07], [1.97, 2.0, 37.97], [-0.51, 2.5, 38.08], [0.48, 3.49, 35.98], [0.98, 1.0, 36.03], [1.97, 2.0, 34.0], [-0.51, 2.5, 33.99], [0.48, 3.49, 31.96], [0.98, 1.01, 31.99], [1.97, 2.0, 30.0], [-0.51, 2.5, 29.95], [0.51, 3.46, 27.9], [-6.93, 4.94, 28.04], [-2.99, 2.99, 37.97], [-5.47, 3.49, 38.08], [-4.48, 4.48, 35.98], [-3.99, 2.0, 36.03], [-3.0, 2.99, 34.0], [-5.48, 3.49, 33.99], [-4.49, 4.48, 31.97], [-3.99, 2.0, 31.99], [-3.02, 2.97, 29.96], [-5.47, 3.48, 29.92], [-4.51, 4.51, 27.9], [-3.99, 2.01, 27.86]], "relaxed_positions_A": [[-1.98, 3.97, 6.72], [-3.97, 5.95, 7.65], [-3.97, 3.97, 9.3], [-1.98, 5.95, 9.3], [-1.99, 3.97, 10.92], [-3.97, 5.96, 11.79], [-1.99, 3.97, 13.87], [-3.97, 5.96, 14.71], [-3.97, 3.97, 16.29], [-1.99, 5.96, 16.29], [-1.99, 3.97, 17.87], [-3.97, 5.96, 18.72], [-1.99, 3.97, 20.79], [-3.98, 5.97, 21.61], [-3.98, 4.04, 23.24], [-2.05, 5.97, 23.24], [-1.99, 3.97, 24.77], [-3.97, 5.95, 25.92], [-5.95, 3.97, 6.72], [0.01, 1.98, 7.65], [-3.97, 7.94, 9.3], [-5.95, 5.95, 9.3], [-5.96, 3.97, 10.92], [0.0, 1.99, 11.79], [-5.96, 3.97, 13.87], [0.0, 1.99, 14.71], [0.0, 0.0, 16.29], [1.99, 1.99, 16.29], [-5.96, 3.97, 17.87], [0.0, 1.99, 18.72], [-5.96, 3.97, 20.79], [0.01, 1.98, 21.61], [-7.94, 3.97, 23.31], [-5.96, 5.96, 23.32], [-5.95, 3.97, 24.84], [-0.01, 2.0, 25.92], [1.99, 3.97, 6.72], [0.01, 5.95, 7.65], [0.01, 3.97, 9.3], [-1.98, 1.98, 9.3], [1.99, 3.97, 10.92], [0.0, 5.96, 11.79], [1.99, 3.97, 13.87], [0.0, 5.96, 14.71], [0.0, 3.97, 16.29], [-1.99, 1.99, 16.29], [1.99, 3.97, 17.87], [0.0, 5.96, 18.72], [1.99, 3.97, 20.79], [-0.0, 5.96, 21.63], [0.01, 3.91, 23.24], [-1.92, 1.98, 23.24], [1.98, 3.98, 24.84], [-3.97, 1.99, 25.4], [-0.01, 0.01, 37.9], [1.48, 4.48, 38.01], [-1.5, 1.5, 35.91], [2.97, 2.99, 35.97], [-0.01, 0.01, 33.94], [1.48, 4.48, 33.92], [-1.49, 1.49, 31.91], [2.97, 2.99, 31.92], [-0.01, 0.01, 29.92], [1.47, 4.49, 29.84], [-1.46, 1.47, 27.82], [2.93, 3.03, 27.96], [-1.0, 4.97, 37.9], [-3.48, 5.47, 38.01], [-2.49, 6.47, 35.91], [-2.0, 3.98, 35.97], [-1.01, 4.98, 33.94], [-3.49, 5.47, 33.92], [-2.51, 6.48, 31.91], [-2.0, 3.98, 31.88], [-0.98, 5.01, 29.85], [-3.48, 5.47, 29.87], [-2.53, 6.49, 27.83], [-1.99, 3.98, 27.98], [1.98, 2.0, 37.9], [-0.51, 2.49, 38.01], [0.49, 3.49, 35.91], [0.98, 1.0, 35.97], [1.97, 2.0, 33.94], [-0.51, 2.49, 33.92], [0.49, 3.47, 31.91], [0.98, 1.01, 31.92], [1.98, 2.0, 29.92], [-0.51, 2.5, 29.87], [0.51, 3.44, 27.82], [-6.92, 4.93, 27.96], [-2.99, 2.99, 37.9], [-5.47, 3.49, 38.01], [-4.48, 4.48, 35.91], [-3.98, 2.0, 35.97], [-2.99, 2.99, 33.94], [-5.47, 3.49, 33.92], [-4.49, 4.49, 31.91], [-3.98, 2.0, 31.91], [-3.02, 2.96, 29.85], [-5.46, 3.48, 29.85], [-4.5, 4.52, 27.82], [-3.98, 2.0, 27.75]], "largest_force_eV_per_A": 0.031}, "notes_on_the_results": {"warnings": ["The Fermi level has reached r²SCAN's own conduction band, whose carriers hold it back, so the barriers are less sure. The edges are read just behind the relaxed atoms.", "A negative barrier's size isn't reliable, since the edges were corrected after the charge had settled, and the k-mesh misses the band's extremum. It means that there is little or no barrier, and that the other is about the gap."]}, "run_times": ["structure search with the learned potential PET-MAD and D3 (102 atoms): 121 s on 16 vCPUs (Intel Xeon).", "r²SCAN+rVV10 potentials and edges of a bulk crystal in our DFT code (6 atoms): 6 s on 16 vCPUs (Intel Xeon).", "HSE06 band edges of a bulk crystal in our DFT code (6 atoms): 21 s on 16 vCPUs (Intel Xeon).", "r²SCAN+rVV10 relaxation of a slab in our DFT code, 3 runs (48 to 102 atoms): 39 to 455 s each on 16 vCPUs (AMD EPYC, Intel Xeon).", "r²SCAN+rVV10 single point of a slab in our DFT code, 3 runs (48 to 102 atoms): 32 to 285 s each on 16 vCPUs (Intel Xeon)."]}